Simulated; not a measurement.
{"material": "P6₃mc MoN(10-10) on I-42m Cu₂ZnGeSe₄(001)", "family": "metals on semiconductors and insulators", "design": {"substrate": "Cu2ZnGeSe4", "film": "MoN", "fit": 1}, "method": "One abrupt interface between two stoichiometric slabs in vacuum, at 0 K, with the film strained to the substrate. Indices are on the axes of each space group's standard setting. Each crystal was relaxed beforehand in r²SCAN+rVV10 in VASP. The learned potential PET-MAD ranked its faces and endings, and with D3 chose the arrangement, and but for magnetic metals and some other magnets set the film's thinning and inner displacements and each slab's far face, which DFT holds as they are. r²SCAN+rVV10 in our DFT code (PAW, 480 eV, dipole correction) relaxed up to 6 Å on each side of the interface, and the same atoms of each slab alone, for up to three pairs of endings. The values are those of the pair with the highest work of separation less the cost of its two cuts, which is the potential's less what the bare slabs gain in DFT. That pair's bare film is then compared, by its shape, with a table, made once beforehand, of the substrates that this library's calculations relaxed for the same cut of its face. Here the most like of them lies clearly above the lowest in a cell that tiles this one, of those with no more paired anions. So the film is also started from that lowest slab, strained to fit, and relaxed and run in the same way as the search's. It ends 0.27 J/m² lower, so the work of separation, the film's bare levels and the dipole are that film's. Band edges are those of the unstrained bulk crystals in HSE06, plus any spin–orbit shift, lined up by the atoms' potentials in each slab's middle, and followed to the interface along any field there. The spin–orbit shifts of Cu₂ZnGeSe₄ are HSE06's own, on that build. They're how far the whole zone's edges move, against the mean potential, when the coupling is turned on.", "check_against_measurements": {"summary": "The barriers were compared with published measurements on 249 pairs, whatever face was measured and with a pair's two barriers related by its measured gap, and were 0.45 eV off for electrons and 0.53 for holes (root mean square), with the largest misses on wide gaps. Their differences between two substrates under one metal beat predicting none, though for electrons only narrowly without the gaps of over 5 eV, but those between two metals on one substrate didn't: they were 0.44 eV off against 0.38, though 70% of those measured at 0.2 eV or more had the right sign. The works were compared with those of 62 pairs, mostly from liquid drops on ceramics or glass and then raised by 28% (the median by which the solid metals' calculated surface energies exceed their liquids' measured surface tensions), and were 0.76 J/m² too high on average, most of all on nitrides, SiC and diamond, and their differences were worse than predicting none (1.04 against 0.54 J/m²). The dipole is unchecked. Where two metals' barriers were calculated to differ by 0.65 eV or more, the measured difference was typically a third of that, so a ranking of metals is the calculation's, and may not hold in real contacts. The 25 electron barriers that were calculated at 0.6 eV or less, with 1.5 eV or more for holes, were 0.5 eV too low on average. About a fifth of the library was added after this comparison: most of its magnets, ordered alloys and semimetals, every crystal of over 24 atoms, and those with Pr, Nd or a noble gas. Eleven electron barriers with those metals, seven of them Cr's, were then 0.77 eV off, or 0.43 without Cr on BN, which was 2.2 eV too low. Three more were stopped unfinished.", "properties": {"electron barrier": {"bar": "missed, with an error in a change of substrate of 0.63 eV, against a bar of 0.40 and 1.31 for predicting no change", "least_change_taken_as_resolved": "0.65 eV"}, "hole barrier": {"bar": "missed, with an error in a change of substrate of 0.80 eV, against a bar of 0.40 and 1.71 for predicting no change", "least_change_taken_as_resolved": "0.8 eV"}}, "failed": {"a barrier's change between two metals on one substrate": "an error of 0.44 eV, against a bar of 0.40 and 0.38 for predicting no change", "work of separation": "an error in a change of 1.04 J/m², against a bar of 0.45 and 0.54 for predicting no change"}}, "known_limit": "Against measurements of liquid metals on crystals with a gap, this method's works of separation did worse than predicting no change. They are those of ideal, clean faces, and can be many times the measured ones, above all on diamond, SiC and nitrides. Our DFT code often warns that a k-mesh, which is shifted off Γ, lacks the crystal's symmetry. For 107 bulk crystals with that warning, the HSE06 gaps were within 0.1 eV of VASP's. Its effect on the slabs is untested.", "warnings": ["Nothing tests how far the two crystals would react in time, or whether this interface could be grown. Other faces, endings or oxygen contents can give very different values."], "caution": "Some of these results are doubtful; see the notes after them.", "substrate": {"formula": "Cu2ZnGeSe4", "space_group": "I-42m", "lattice_lengths_A": [5.562, 5.562, 11.136], "face": "(001)", "cells_in_the_ending": 1, "outer_planes_before_relaxing": "Cu, Se₂ at 1.3 Å, ZnGe at 2.8 Å (the cut goes through a plane of Cu₂, and leaves it partly filled, with Cu)", "on_the_relaxed_bare_face": "each element's outermost atom lies at a depth of 0.0 Å for Cu, 0.2 Å for Se, 1.6 Å for Zn and 1.7 Å for Ge", "hse06_gap_eV": 0.76, "r2scan_rvv10_gap_without_spin_orbit_coupling_eV": 0.11, "spin_orbit_coupling_included": true, "bare_ionisation_energy_eV": 5.15, "bare_electron_affinity_eV": 4.39}, "film": {"formula": "MoN", "space_group": "P6_3mc", "lattice_lengths_A": [5.733, 5.733, 5.637], "face": "(10-10)", "cells_in_the_ending": 1, "outer_planes_before_relaxing": "N₂, Mo₄ at 0.8 Å, N₂ at 1.7 Å, N₂ at 2.5 Å", "on_the_relaxed_bare_face": "each element's outermost atom lies at a depth of 0.0 Å for N and 0.8 Å for Mo", "note": "The lattice lengths are the unstrained crystal's, and the bare levels the strained film's.", "bare_work_function_eV": 4.92}, "fit": "1 cell of MoN(10-10) on 1 of Cu₂ZnGeSe₄(001), with [1-210] along [100], in 30.9 Å² and 80 atoms; the film is strained by −1.3% and −3.0% in the plane and +2.8% along its normal", "values": {"electron_barrier_eV": 0.18, "hole_barrier_eV": 0.58, "work_of_separation_J_per_m2": 0.77, "shortest_distance_across_A": 2.69, "interface_dipole_eV": 0.35}, "standard_errors": {"electron_barrier_eV": 0.2, "hole_barrier_eV": 0.2, "interface_dipole_eV": 0.2}, "definitions": {"electron_barrier_eV": "The substrate's conduction edge less the Fermi level.", "hole_barrier_eV": "The Fermi level less the substrate's valence edge.", "work_of_separation_J_per_m2": "The energy to part the interface into two relaxed slabs, with the film still strained.", "shortest_distance_across_A": "The shortest distance between an atom of the substrate and one of the film.", "interface_dipole_eV": "How far joining raises the film's levels against the substrate's, from where a common vacuum level puts them.", "standard_errors": "Rough allowances for tied endings or joined cells, a field in a slab, charge in r²SCAN's bands or a semimetal's gap on the k-mesh. They aren't statistical, and leave out the method's own error."}, "search": ["the learned potential PET-MAD, with D3's dispersion, relaxed 64 placings of 2 pairs of endings, and has a work of separation of 1.26 J/m² for this one, against its own bare slabs", "Cu₂ZnGeSe₄ ends, before relaxing and in one cell of its face, in Cu, Se₂ at 1.3 Å, ZnGe at 2.8 Å (the cut goes through a plane of Cu₂, and leaves it partly filled, with Cu)", "MoN ends, before relaxing and in one cell of its face, in N₂, Mo₄ at 0.8 Å, N₂ at 1.7 Å, N₂ at 2.5 Å"], "other_endings": ["with MoN ending in another arrangement of the same planes, the search's own cells rank 0.01 J/m² behind in the same DFT, and that pair was taken no further", "another pair of endings ties with the first, in this ranking or in the potential's alone, so its values could have come first"], "bonding": "shortest distance across 2.69 Å (Mo–Cu, the film's atom first); contacts within 1.17 times their covalent radii and 0.7 Å of both atoms' shortest: Mo–Cu 12.9 per nm² at 2.69–2.88 Å, Mo–Se 3.2 per nm² at 2.81 Å", "structure": {"cell_A": [[5.562, 0.0, 0.0], [0.0, 5.562, 0.0], [0.0, 0.0, 50.4]], "symbols": "Cu Se Se Zn Ge Se Se Cu Cu Se Se Zn Ge Se Se Cu Cu Se Se Zn Ge Se Se Cu Cu Se Se Zn Ge Se Se Cu N N Mo Mo Mo Mo N N N N Mo Mo Mo Mo N N N N Mo Mo Mo Mo N N N N Mo Mo Mo Mo N N N N Mo Mo Mo Mo N N N N Mo Mo Mo Mo N N", "substrate_atoms": 32, "positions_from_the_learned_potential_A": [[2.78, 0.02, 7.08], [1.17, 4.06, 7.27], [4.4, 1.51, 7.27], [2.78, 2.78, 8.68], [5.56, 5.56, 8.74], [4.18, 4.2, 10.18], [1.37, 1.36, 10.18], [5.56, 2.78, 11.52], [2.78, 5.56, 11.52], [4.14, 1.42, 12.87], [1.42, 4.14, 12.87], [5.56, 5.56, 14.31], [2.78, 2.78, 14.31], [1.42, 1.42, 15.75], [4.14, 4.14, 15.75], [2.78, 5.56, 17.09], [5.56, 2.78, 17.09], [1.36, 4.2, 18.43], [4.2, 1.36, 18.43], [2.78, 2.78, 19.87], [5.56, 5.56, 19.87], [4.2, 4.2, 21.31], [1.36, 1.36, 21.31], [0.0, 2.78, 22.66], [2.79, 0.01, 22.66], [4.17, 1.4, 24.02], [1.41, 4.16, 24.01], [0.0, 5.53, 25.49], [2.8, 2.79, 25.42], [1.45, 1.44, 26.91], [4.03, 4.21, 26.84], [5.47, 2.82, 28.05], [1.34, 2.75, 43.3], [4.13, 2.87, 43.32], [2.82, 1.52, 42.57], [5.43, 1.52, 42.56], [0.01, 4.16, 42.51], [2.68, 4.16, 42.52], [1.35, 0.09, 41.86], [4.13, 0.01, 41.86], [2.73, 2.76, 40.96], [5.51, 2.76, 40.95], [1.35, 4.22, 40.23], [4.11, 4.2, 40.21], [4.11, 1.37, 40.08], [1.35, 1.39, 40.04], [2.74, 5.49, 39.22], [5.51, 5.49, 39.24], [4.12, 2.85, 38.47], [1.35, 2.93, 38.48], [0.01, 1.43, 37.74], [2.68, 1.44, 37.71], [2.79, 4.21, 37.42], [5.46, 4.22, 37.45], [4.13, 0.16, 36.69], [1.33, 0.1, 36.69], [5.5, 2.69, 35.95], [2.72, 2.69, 35.9], [4.15, 4.17, 35.18], [1.28, 4.16, 35.18], [1.29, 1.38, 34.88], [4.15, 1.39, 34.89], [5.51, 5.47, 34.14], [2.71, 5.49, 34.16], [1.33, 2.87, 33.39], [4.12, 2.94, 33.38], [2.78, 1.44, 32.59], [5.45, 1.43, 32.62], [0.01, 4.19, 32.37], [2.66, 4.19, 32.38], [1.34, 0.18, 31.63], [4.11, 0.05, 31.68], [2.72, 2.76, 30.77], [5.53, 2.65, 30.87], [1.26, 4.2, 30.12], [4.24, 4.17, 30.1], [4.0, 1.27, 29.99], [1.42, 1.36, 29.73], [2.73, 5.42, 29.29], [5.49, 0.04, 29.28]], "relaxed_positions_A": [[2.78, 0.02, 7.08], [1.17, 4.06, 7.27], [4.4, 1.51, 7.27], [2.78, 2.78, 8.68], [5.56, 5.56, 8.74], [4.18, 4.2, 10.18], [1.37, 1.36, 10.18], [5.56, 2.78, 11.52], [2.78, 5.56, 11.52], [4.14, 1.42, 12.87], [1.42, 4.14, 12.87], [5.56, 5.56, 14.31], [2.78, 2.78, 14.31], [1.42, 1.42, 15.75], [4.14, 4.14, 15.75], [2.78, 5.56, 17.09], [5.56, 2.78, 17.09], [1.36, 4.2, 18.43], [4.2, 1.36, 18.43], [2.78, 2.78, 19.87], [5.56, 5.56, 19.87], [4.2, 4.2, 21.31], [1.36, 1.36, 21.31], [0.0, 2.79, 22.66], [2.79, 0.01, 22.65], [4.15, 1.42, 24.0], [1.4, 4.18, 23.98], [-0.01, 5.56, 25.48], [2.78, 2.82, 25.4], [1.47, 1.44, 26.91], [4.01, 4.23, 26.83], [5.42, 2.77, 28.05], [1.39, 2.68, 43.33], [4.18, 2.8, 43.35], [2.87, 1.45, 42.6], [5.48, 1.45, 42.59], [0.06, 4.09, 42.54], [2.73, 4.1, 42.55], [1.4, 0.02, 41.9], [4.18, -0.05, 41.89], [2.78, 2.7, 40.99], [5.56, 2.7, 40.98], [1.4, 4.15, 40.26], [4.16, 4.14, 40.24], [4.16, 1.31, 40.11], [1.4, 1.33, 40.07], [2.79, 5.43, 39.26], [5.56, 5.43, 39.27], [4.17, 2.79, 38.51], [1.4, 2.86, 38.51], [0.06, 1.37, 37.77], [2.73, 1.37, 37.74], [2.84, 4.15, 37.46], [5.51, 4.15, 37.49], [4.18, 0.1, 36.72], [1.38, 0.04, 36.72], [5.55, 2.62, 35.98], [2.77, 2.62, 35.94], [4.2, 4.11, 35.21], [1.33, 4.1, 35.22], [1.34, 1.31, 34.91], [4.2, 1.32, 34.92], [5.55, 5.4, 34.18], [2.77, 5.43, 34.21], [1.38, 2.81, 33.43], [4.18, 2.86, 33.4], [2.83, 1.34, 32.63], [5.53, 1.36, 32.67], [0.05, 4.13, 32.39], [2.72, 4.11, 32.41], [1.39, 0.1, 31.68], [4.17, -0.01, 31.73], [2.76, 2.69, 30.83], [5.57, 2.58, 30.92], [1.29, 4.14, 30.14], [4.28, 4.08, 30.13], [4.05, 1.26, 29.98], [1.44, 1.35, 29.71], [2.76, 5.42, 29.38], [5.52, -0.04, 29.32]], "largest_force_eV_per_A": 0.097}, "notes_on_the_results": {"warnings": ["Cu₂ZnGeSe₄'s bare levels, and so the dipole, are those of its partly filled plane, and may be far from a real surface's. So may the line-up, where the crystals hardly bond.", "The Fermi level has reached r²SCAN's own conduction band, whose carriers hold it back, so the barriers are less sure. The edges are read just behind the relaxed atoms.", "Alone, the slab of MoN has rearranged, moving an atom of N by 1.5 Å. Its bare levels are that slab's, and the work is measured against it.", "The joined cell is the search's own, and wasn't started again from the lower bare film, so it may not be the lowest. A lower one would have a higher work, and could have another line-up and dipole.", "The comparison with measurements had each search's own bare slabs and joined cell, so it doesn't test a work that is found this way.", "The comparison with measurements had no search of the whole zone, and took every spin–orbit shift from r²SCAN, so it doesn't test how the edges of Cu₂ZnGeSe₄ are found here."]}, "run_times": ["structure search with the learned potential PET-MAD and D3 (80 atoms): 202 s on 16 vCPUs (AMD EPYC).", "r²SCAN+rVV10 potentials and edges of a bulk crystal in our DFT code (8 atoms): 9 s on 16 vCPUs (Intel Xeon).", "HSE06 band edges of a bulk crystal in our DFT code (8 atoms): 12 s on 16 vCPUs (AMD EPYC).", "r²SCAN+rVV10 relaxation of a slab in our DFT code, 5 runs (32 to 80 atoms): 47 to 1,897 s each on 16 vCPUs (AMD EPYC, Intel Xeon).", "r²SCAN+rVV10 single point of a slab in our DFT code, 5 runs (32 to 80 atoms): 32 to 217 s each on 16 vCPUs (AMD EPYC).", "r²SCAN+rVV10 relaxation of the film that starts from the table's slab in our DFT code (48 atoms): 282 s on 16 vCPUs (Intel Xeon).", "r²SCAN+rVV10 single point of the film that starts from the table's slab in our DFT code (48 atoms): 36 s on 16 vCPUs (Intel Xeon).", "HSE06 band edges of Cu₂ZnGeSe₄, at listed points and over the zone, in our DFT code (8 atoms): 16 s on 16 vCPUs (AMD EPYC).", "HSE06 band edges of Cu₂ZnGeSe₄ over the zone, without and with spin–orbit coupling, each started from r²SCAN, in our DFT code (8 atoms): 147 s on 16 vCPUs (Intel Xeon)."]}